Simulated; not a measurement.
{"material": "Fm-3m GeTe(111) on P-3m1 Bi₄GeTe₇(0001)", "family": "junctions of semiconductors and insulators", "design": {"substrate": "Bi4GeTe7", "film": "GeTe Fm-3m", "fit": 1}, "method": "Our DFT code. r²SCAN+rVV10 with PAW at 480 eV and a dipole correction, on two stoichiometric slabs that meet at one interface, in vacuum. A metal's slab is about 12 Å thick, and another's about 18 to 22 Å, or less in the densest crystals. The learned potential PET-MAD, with D3, thins the strained film, relaxes each slab's far face, and searches the placings of a few stored endings. It moves a magnetic metal, and some other magnets, only as a whole, and those thin as a usual metal does. For up to three pairs of endings, DFT then relaxes up to 6 Å on each side of the interface, with the rest of the film rigid, and the same atoms of each slab alone. The values are those of the pair with the highest work of separation less the cost of its two cuts, which is the potential's less what the bare slabs gain in DFT. Band edges are the unstrained bulk crystals' in HSE06, plus spin–orbit shifts from r²SCAN in VASP where an element is as heavy as Cu (in a magnet, only with Se, Br, Te or I). They are lined up by the atoms' potentials in each slab's middle, and followed to the interface along any field there. Where a metal's carriers enter r²SCAN's own bands, they are read just behind the relaxed atoms. The crystals were relaxed once beforehand in VASP's r²SCAN+rVV10, and PET-MAD ranked their faces.", "check_against_measurements": {"summary": "The valence offsets were compared with published measurements on 103 pairs, whatever face was measured, and the conduction offsets on 40, many of them derived from measured gaps. They were 0.91 and 0.93 eV off (root mean square). Half of the valence offsets were within 0.38 eV, but 19 missed by over 1 eV, and the worst by 3.9 eV. Sorted afterwards, those with a face that is said to be made neutral by a partly filled plane, or with a warning of a field, did no better than predicting no change, and those with a gap of over 6 eV were about 1.2 eV off. The work and the dipole are unchecked. About a fifth of the library was added after this comparison: most of its magnets, ordered alloys and semimetals, every crystal of over 24 atoms, and those with Pr, Nd or a noble gas.", "properties": {"valence offset": {"bar": "missed, with a mean error in a change of 0.92 eV, against a bar of 0.35 and 1.76 for predicting no change", "least_change_taken_as_resolved": "0.95 eV"}, "conduction offset": {"bar": "missed, with a mean error in a change of 0.70 eV, against a bar of 0.35 and 1.42 for predicting no change", "least_change_taken_as_resolved": "0.95 eV"}}}, "known_limit": "Our DFT code often warns that a k-mesh, which is shifted off Γ, lacks the crystal's symmetry. For 107 bulk crystals with that warning, the HSE06 gaps were within 0.1 eV of VASP's. Its effect on the slabs is untested.", "no_result": "The band edges of bulk Bi₄GeTe₇ couldn't be calculated, so no DFT was run on the interface. The electrons did not reach self-consistency.", "run_times": ["structure search with the learned potential PET-MAD and D3 (52 atoms): 133 s on 16 vCPUs (AMD EPYC).", "r²SCAN+rVV10 potentials and edges of a bulk crystal in our DFT code, 2 runs (2 to 12 atoms): 3 to 7 s each on 16 vCPUs (AMD EPYC).", "HSE06 band edges of a bulk crystal in our DFT code, 2 runs (2 to 12 atoms): 5 to 29 s each on 16 vCPUs (AMD EPYC)."]}